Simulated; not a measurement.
{"material": "Pm-3m ScAl₃(100) on Pnma Sb₂S₃(100)", "family": "metals on semiconductors and insulators", "design": {"substrate": "Sb2S3", "film": "ScAl3", "fit": 1}, "method": "One abrupt interface between two stoichiometric slabs in vacuum, at 0 K, with the film strained to the substrate. Indices are on the axes of each space group's standard setting. Each crystal was relaxed beforehand in r²SCAN+rVV10 in VASP. The learned potential PET-MAD ranked its faces and endings, and with D3 chose the arrangement, and but for magnetic metals and some other magnets set the film's thinning and inner displacements and each slab's far face, which DFT holds as they are. r²SCAN+rVV10 in our DFT code (PAW, 480 eV, dipole correction) relaxed up to 6 Å on each side of the interface, and the same atoms of each slab alone, for up to three pairs of endings. The values are those of the pair with the highest work of separation less the cost of its two cuts, which is the potential's less what the bare slabs gain in DFT. Band edges are those of the unstrained bulk crystals in HSE06, plus any spin–orbit shift from r²SCAN in VASP, lined up by the atoms' potentials in each slab's middle, and followed to the interface along any field there.", "check_against_measurements": {"summary": "The barriers were compared with published measurements on 249 pairs, whatever face was measured and with a pair's two barriers related by its measured gap, and were 0.45 eV off for electrons and 0.53 for holes (root mean square), with the largest misses on wide gaps. Their differences between two substrates under one metal beat predicting none, though for electrons only narrowly without the gaps of over 5 eV, but those between two metals on one substrate didn't: they were 0.44 eV off against 0.38, though 70% of those measured at 0.2 eV or more had the right sign. The works were compared with those of 62 pairs, mostly from liquid drops on ceramics or glass and then raised by 28% (the median by which the solid metals' calculated surface energies exceed their liquids' measured surface tensions), and were 0.76 J/m² too high on average, most of all on nitrides, SiC and diamond, and their differences were worse than predicting none (1.04 against 0.54 J/m²). The dipole is unchecked. Where two metals' barriers were calculated to differ by 0.65 eV or more, the measured difference was typically a third of that, so a ranking of metals is the calculation's, and may not hold in real contacts. The 25 electron barriers that were calculated at 0.6 eV or less, with 1.5 eV or more for holes, were 0.5 eV too low on average. About a fifth of the library was added after this comparison: most of its magnets, ordered alloys and semimetals, every crystal of over 24 atoms, and those with Pr, Nd or a noble gas. Eleven electron barriers with those metals, seven of them Cr's, were then 0.77 eV off, or 0.43 without Cr on BN, which was 2.2 eV too low. Three more were stopped unfinished.", "properties": {"electron barrier": {"bar": "missed, with an error in a change of substrate of 0.63 eV, against a bar of 0.40 and 1.31 for predicting no change", "least_change_taken_as_resolved": "0.65 eV"}, "hole barrier": {"bar": "missed, with an error in a change of substrate of 0.80 eV, against a bar of 0.40 and 1.71 for predicting no change", "least_change_taken_as_resolved": "0.8 eV"}}, "failed": {"a barrier's change between two metals on one substrate": "an error of 0.44 eV, against a bar of 0.40 and 0.38 for predicting no change", "work of separation": "an error in a change of 1.04 J/m², against a bar of 0.45 and 0.54 for predicting no change"}}, "known_limit": "Against measurements of liquid metals on crystals with a gap, this method's works of separation did worse than predicting no change. They are those of ideal, clean faces, and can be many times the measured ones, above all on diamond, SiC and nitrides.", "warnings": ["Nothing tests how far the two crystals would react in time, or whether this interface could be grown. Other faces, endings or oxygen contents can give very different values."], "caution": "Some of these results are doubtful; see the notes after them.", "substrate": {"formula": "Sb2S3", "space_group": "Pnma", "lattice_lengths_A": [11.443, 3.839, 11.22], "face": "(100)", "cells_in_the_ending": 1, "outer_planes_before_relaxing": "S, SbS at 0.8 Å, SbS at 1.9 Å, SbS at 2.8 Å", "on_the_relaxed_bare_face": "each element's outermost atom lies at a depth of 0.0 Å for S and 0.7 Å for Sb", "hse06_gap_eV": 1.78, "r2scan_rvv10_gap_without_spin_orbit_coupling_eV": 1.47, "spin_orbit_coupling_included": true, "bare_ionisation_energy_eV": 5.79, "bare_electron_affinity_eV": 4.0}, "film": {"formula": "ScAl3", "space_group": "Pm-3m", "lattice_lengths_A": [4.079, 4.079, 4.079], "face": "(100)", "cells_in_the_ending": 1, "outer_planes_before_relaxing": "ScAl, Al₂ at 2.0 Å", "on_the_relaxed_bare_face": "each element's outermost atom lies at a depth of 0.0 Å for Sc and 0.1 Å for Al", "note": "The lattice lengths are the unstrained crystal's, and the bare levels the strained film's.", "bare_work_function_eV": 3.69}, "fit": "8 cells of ScAl₃(100) on 3 of Sb₂S₃(100), with [01-1] along [001], in 129.2 Å² and 216 atoms; the film is strained by −0.2% and −2.8% in the plane and +1.0% along its normal", "values": {"electron_barrier_eV": 0.74, "hole_barrier_eV": 1.04, "work_of_separation_J_per_m2": 1.53, "shortest_distance_across_A": 2.23, "interface_dipole_eV": -1.06}, "standard_errors": {}, "definitions": {"electron_barrier_eV": "The substrate's conduction edge less the Fermi level.", "hole_barrier_eV": "The Fermi level less the substrate's valence edge.", "work_of_separation_J_per_m2": "The energy to part the interface into two relaxed slabs, with the film still strained.", "shortest_distance_across_A": "The shortest distance between an atom of the substrate and one of the film.", "interface_dipole_eV": "How far joining raises the film's levels against the substrate's, from where a common vacuum level puts them."}, "search": ["the learned potential PET-MAD, with D3's dispersion, relaxed 32 placings of 2 pairs of endings, and has a work of separation of 1.57 J/m² for this one", "Sb₂S₃ ends, before relaxing and in one cell of its face, in S, SbS at 0.8 Å, SbS at 1.9 Å, SbS at 2.8 Å", "ScAl₃ ends, before relaxing and in one cell of its face, in ScAl, Al₂ at 2.0 Å"], "other_endings": ["in the same DFT with ScAl₃ ending in Al₂, ScAl at 2.0 Å, which ranks 0.18 J/m² behind: electron barrier 0.72 eV, hole barrier 1.07 eV, dipole −0.35 eV and work of separation 1.38 J/m², with a bare work function of 4.37 eV for ScAl₃ and Al–S nearest across (its joined cell's furthest atom, of S, moved 3.59 Å; less sure, for a rearranged joined cell and the start of a reaction or of mixing)"], "bonding": "shortest distance across 2.23 Å (Al–S, the film's atom first); contacts within 1.17 times their covalent radii and 0.7 Å of both atoms' shortest: Al–S 5.4 per nm² at 2.23–2.47 Å, Sc–S 9.3 per nm² at 2.45–2.69 Å, Al–Sb 3.1 per nm² at 2.60–3.01 Å, Sc–Sb 3.9 per nm² at 2.85–3.08 Å", "structure": {"cell_A": [[0.0, 11.22, 0.0], [-11.517, 0.0, 0.0], [0.0, 0.0, 48.0]], "symbols": "S Sb S S Sb Sb S S Sb S S Sb S S Sb Sb S S Sb S S Sb S S Sb Sb S S Sb S S Sb S S Sb Sb S S Sb S S Sb S S Sb Sb S S Sb S S Sb S S Sb Sb S S Sb S S Sb S S Sb Sb S S Sb S S Sb S S Sb Sb S S Sb S S Sb S S Sb Sb S S Sb S S Sb S S Sb Sb S S Sb S S Sb S S Sb Sb S S Sb S S Sb S S Sb Sb S S Sb S Al Al Sc Al Al Al Sc Al Al Al Sc Al Al Al Sc Al Al Al Sc Al Al Al Sc Al Al Al Sc Al Al Al Sc Al Al Al Sc Al Al Al Sc Al Al Al Sc Al Al Al Sc Al Al Al Sc Al Al Al Sc Al Al Al Sc Al Al Al Sc Al Al Al Sc Al Al Al Sc Al Al Al Sc Al Al Al Sc Al Al Al Sc Al Al Al Sc Al Al Al Sc Al Al Al Sc Al", "substrate_atoms": 120, "positions_from_the_learned_potential_A": [[-6.73, 2.08, 6.98], [-4.81, 0.43, 7.67], [-4.81, 4.95, 7.72], [-6.72, 9.77, 8.8], [-6.73, 3.83, 8.91], [-4.8, 7.6, 9.66], [-4.8, 1.31, 9.94], [-6.72, 6.25, 10.69], [-6.73, 10.8, 11.04], [-4.8, 9.02, 11.71], [-6.72, 3.47, 12.71], [-4.8, 5.22, 13.37], [-4.8, 0.68, 13.64], [-6.72, 6.98, 14.49], [-6.72, 1.95, 14.73], [-4.8, 9.27, 15.39], [-4.8, 4.24, 15.63], [-6.72, 10.54, 16.48], [-6.72, 6.0, 16.75], [-4.8, 7.75, 17.4], [-6.72, 2.14, 18.44], [-4.8, 0.39, 19.09], [-4.8, 4.93, 19.36], [-6.72, 9.85, 20.21], [-6.72, 3.66, 20.45], [-4.8, 7.56, 21.11], [-4.8, 1.37, 21.35], [-6.72, 6.29, 22.2], [-6.72, 10.83, 22.47], [-4.8, 9.08, 23.13], [-6.76, 3.42, 23.96], [-4.8, 5.31, 24.78], [-4.57, 0.62, 25.19], [-6.66, 6.88, 26.05], [-6.61, 2.18, 26.05], [-3.83, 9.32, 26.29], [-4.92, 3.9, 26.84], [-5.97, 1.71, 29.05], [-6.7, 6.17, 28.46], [-3.9, 9.35, 29.12], [-2.89, 2.08, 6.98], [-0.97, 0.43, 7.67], [-0.97, 4.95, 7.72], [-2.88, 9.77, 8.8], [-2.89, 3.83, 8.91], [-0.96, 7.6, 9.66], [-0.96, 1.31, 9.94], [-2.88, 6.25, 10.69], [-2.89, 10.8, 11.04], [-0.97, 9.02, 11.71], [-2.88, 3.47, 12.71], [-0.96, 5.22, 13.37], [-0.96, 0.68, 13.64], [-2.88, 6.98, 14.49], [-2.88, 1.95, 14.73], [-0.96, 9.27, 15.39], [-0.96, 4.24, 15.63], [-2.88, 10.54, 16.48], [-2.88, 6.0, 16.75], [-0.96, 7.75, 17.4], [-2.88, 2.14, 18.44], [-0.96, 0.39, 19.09], [-0.96, 4.93, 19.36], [-2.88, 9.85, 20.21], [-2.88, 3.66, 20.45], [-0.96, 7.56, 21.11], [-0.96, 1.37, 21.35], [-2.88, 6.29, 22.2], [-2.88, 10.83, 22.47], [-0.96, 9.08, 23.13], [-2.71, 3.63, 24.21], [-0.88, 5.47, 25.18], [-0.99, 0.8, 24.98], [-3.08, 6.88, 26.1], [-2.91, 2.18, 26.2], [-0.92, 9.84, 26.15], [-0.99, 4.34, 27.45], [-1.6, 0.72, 28.99], [-2.87, 5.71, 28.69], [-0.51, 8.82, 28.94], [-10.57, 2.08, 6.98], [-8.65, 0.43, 7.67], [-8.65, 4.95, 7.72], [-10.56, 9.77, 8.8], [-10.56, 3.83, 8.91], [-8.64, 7.6, 9.66], [-8.64, 1.31, 9.94], [-10.56, 6.25, 10.69], [-10.57, 10.8, 11.04], [-8.64, 9.02, 11.71], [-10.56, 3.47, 12.71], [-8.64, 5.22, 13.37], [-8.64, 0.68, 13.64], [-10.56, 6.98, 14.49], [-10.56, 1.95, 14.73], [-8.64, 9.27, 15.39], [-8.64, 4.24, 15.63], [-10.56, 10.54, 16.48], [-10.56, 6.0, 16.75], [-8.64, 7.75, 17.4], [-10.56, 2.14, 18.44], [-8.64, 0.39, 19.09], [-8.64, 4.93, 19.36], [-10.56, 9.85, 20.21], [-10.56, 3.66, 20.45], [-8.64, 7.56, 21.11], [-8.64, 1.37, 21.35], [-10.56, 6.29, 22.2], [-10.56, 10.83, 22.47], [-8.64, 9.08, 23.13], [-10.65, 3.62, 24.27], [-8.58, 5.32, 24.94], [-8.98, 0.52, 25.31], [-10.3, 6.96, 26.18], [-10.58, 2.26, 26.29], [-9.51, 10.14, 27.08], [-8.53, 3.85, 27.0], [-9.66, 0.79, 29.08], [-9.65, 6.42, 28.58], [-7.31, 9.72, 28.95], [-6.71, 9.32, 41.01], [-6.71, 6.51, 41.02], [-8.15, 7.91, 38.88], [-5.27, 7.91, 38.95], [-6.71, 9.32, 36.84], [-6.71, 6.51, 36.84], [-8.15, 7.93, 34.76], [-5.27, 7.92, 34.78], [-6.69, 9.3, 32.68], [-6.67, 6.49, 32.69], [-8.02, 7.94, 30.55], [-5.18, 7.88, 30.61], [-6.71, 3.71, 41.01], [-6.71, 0.9, 41.02], [-8.15, 2.3, 38.88], [-5.27, 2.3, 38.95], [-6.71, 3.71, 36.84], [-6.71, 0.9, 36.84], [-8.15, 2.3, 34.81], [-5.28, 2.3, 34.8], [-6.73, 3.71, 32.73], [-6.78, 0.88, 32.71], [-8.05, 2.32, 30.49], [-5.2, 2.31, 31.06], [-3.83, 6.51, 41.01], [-3.83, 3.71, 41.02], [-5.27, 5.11, 38.88], [-2.39, 5.11, 38.95], [-3.83, 6.51, 36.84], [-3.83, 3.7, 36.84], [-5.26, 5.12, 34.8], [-2.37, 5.12, 34.8], [-3.84, 6.57, 32.72], [-3.81, 3.71, 32.81], [-5.16, 5.06, 30.57], [-2.33, 5.12, 31.17], [-0.95, 9.32, 41.01], [-0.95, 6.51, 41.02], [-2.39, 7.91, 38.88], [-11.03, 7.91, 38.95], [-0.95, 9.32, 36.84], [-0.95, 6.51, 36.84], [-2.38, 7.93, 34.8], [-11.02, 7.92, 34.8], [-1.01, 9.35, 32.69], [-0.86, 6.58, 32.75], [-2.26, 7.89, 30.53], [-10.89, 7.87, 30.71], [-3.83, 0.9, 41.01], [-3.83, 9.32, 41.02], [-5.27, 10.72, 38.88], [-2.39, 10.72, 38.95], [-3.83, 0.9, 36.84], [-3.83, 9.31, 36.84], [-5.29, 10.72, 34.79], [-2.4, 10.71, 34.78], [-3.82, 0.84, 32.68], [-3.88, 9.31, 32.7], [-5.55, 10.78, 30.45], [-2.62, 10.74, 30.69], [-0.95, 3.71, 41.01], [-0.95, 0.9, 41.02], [-2.39, 2.3, 38.88], [-11.03, 2.3, 38.95], [-0.95, 3.71, 36.84], [-0.95, 0.9, 36.84], [-2.39, 2.29, 34.81], [-11.02, 2.29, 34.8], [-0.89, 3.69, 32.81], [-0.96, 0.92, 32.72], [-2.3, 2.41, 30.62], [-10.97, 2.29, 30.78], [-9.59, 6.51, 41.01], [-9.59, 3.71, 41.02], [-11.03, 5.11, 38.88], [-8.15, 5.11, 38.95], [-9.59, 6.51, 36.84], [-9.59, 3.7, 36.84], [-10.99, 5.12, 34.81], [-8.13, 5.12, 34.78], [-9.54, 6.49, 32.7], [-9.55, 3.69, 32.71], [-11.09, 5.02, 30.59], [-8.14, 5.09, 30.85], [-9.59, 0.9, 41.01], [-9.59, 9.32, 41.02], [-11.03, 10.72, 38.88], [-8.15, 10.72, 38.95], [-9.59, 0.9, 36.84], [-9.59, 9.31, 36.84], [-11.04, 10.7, 34.78], [-8.16, 10.71, 34.78], [-9.64, 0.92, 32.72], [-9.64, 9.33, 32.62], [-11.31, 10.7, 30.5], [-8.38, 10.75, 30.73]], "relaxed_positions_A": [[-6.73, 2.08, 6.98], [-4.81, 0.43, 7.67], [-4.81, 4.95, 7.72], [-6.72, 9.77, 8.8], [-6.73, 3.83, 8.91], [-4.8, 7.6, 9.66], [-4.8, 1.31, 9.94], [-6.72, 6.25, 10.69], [-6.73, 10.8, 11.04], [-4.8, 9.02, 11.71], [-6.72, 3.47, 12.71], [-4.8, 5.22, 13.37], [-4.8, 0.68, 13.64], [-6.72, 6.98, 14.49], [-6.72, 1.95, 14.73], [-4.8, 9.27, 15.39], [-4.8, 4.24, 15.63], [-6.72, 10.54, 16.48], [-6.72, 6.0, 16.75], [-4.8, 7.75, 17.4], [-6.72, 2.14, 18.44], [-4.8, 0.39, 19.09], [-4.8, 4.93, 19.36], [-6.72, 9.85, 20.21], [-6.72, 3.66, 20.45], [-4.8, 7.56, 21.11], [-4.8, 1.37, 21.35], [-6.72, 6.29, 22.2], [-6.72, 10.83, 22.47], [-4.8, 9.08, 23.13], [-6.78, 3.43, 23.94], [-4.93, 5.32, 24.75], [-4.6, 0.67, 25.04], [-6.7, 6.87, 25.99], [-6.62, 2.16, 26.02], [-3.89, 9.29, 26.48], [-4.93, 3.9, 26.81], [-5.87, 1.69, 29.1], [-6.76, 6.01, 28.48], [-3.86, 9.32, 29.22], [-2.89, 2.08, 6.98], [-0.97, 0.43, 7.67], [-0.97, 4.95, 7.72], [-2.88, 9.77, 8.8], [-2.89, 3.83, 8.91], [-0.96, 7.6, 9.66], [-0.96, 1.31, 9.94], [-2.88, 6.25, 10.69], [-2.89, 10.8, 11.04], [-0.97, 9.02, 11.71], [-2.88, 3.47, 12.71], [-0.96, 5.22, 13.37], [-0.96, 0.68, 13.64], [-2.88, 6.98, 14.49], [-2.88, 1.95, 14.73], [-0.96, 9.27, 15.39], [-0.96, 4.24, 15.63], [-2.88, 10.54, 16.48], [-2.88, 6.0, 16.75], [-0.96, 7.75, 17.4], [-2.88, 2.14, 18.44], [-0.96, 0.39, 19.09], [-0.96, 4.93, 19.36], [-2.88, 9.85, 20.21], [-2.88, 3.66, 20.45], [-0.96, 7.56, 21.11], [-0.96, 1.37, 21.35], [-2.88, 6.29, 22.2], [-2.88, 10.83, 22.47], [-0.96, 9.08, 23.13], [-2.69, 3.67, 24.22], [-0.96, 5.43, 25.16], [-1.02, 0.69, 24.96], [-3.16, 6.96, 26.08], [-2.94, 2.12, 26.13], [-0.87, 9.73, 26.1], [-1.06, 4.39, 27.49], [-1.59, 0.68, 29.05], [-2.89, 5.7, 28.72], [-0.44, 8.75, 29.04], [-10.57, 2.08, 6.98], [-8.65, 0.43, 7.67], [-8.65, 4.95, 7.72], [-10.56, 9.77, 8.8], [-10.56, 3.83, 8.91], [-8.64, 7.6, 9.66], [-8.64, 1.31, 9.94], [-10.56, 6.25, 10.69], [-10.57, 10.8, 11.04], [-8.64, 9.02, 11.71], [-10.56, 3.47, 12.71], [-8.64, 5.22, 13.37], [-8.64, 0.68, 13.64], [-10.56, 6.98, 14.49], [-10.56, 1.95, 14.73], [-8.64, 9.27, 15.39], [-8.64, 4.24, 15.63], [-10.56, 10.54, 16.48], [-10.56, 6.0, 16.75], [-8.64, 7.75, 17.4], [-10.56, 2.14, 18.44], [-8.64, 0.39, 19.09], [-8.64, 4.93, 19.36], [-10.56, 9.85, 20.21], [-10.56, 3.66, 20.45], [-8.64, 7.56, 21.11], [-8.64, 1.37, 21.35], [-10.56, 6.29, 22.2], [-10.56, 10.83, 22.47], [-8.64, 9.08, 23.13], [-10.76, 3.66, 24.29], [-8.63, 5.41, 24.98], [-9.02, 0.56, 25.23], [-10.25, 7.0, 26.24], [-10.59, 2.23, 26.27], [-9.51, 10.13, 27.0], [-8.59, 3.8, 26.99], [-9.58, 0.68, 29.03], [-9.56, 6.45, 28.66], [-7.18, 9.62, 29.1], [-6.69, 9.33, 41.11], [-6.69, 6.53, 41.12], [-8.13, 7.93, 38.98], [-5.25, 7.93, 39.05], [-6.69, 9.34, 36.94], [-6.69, 6.53, 36.94], [-8.14, 7.94, 34.86], [-5.26, 7.94, 34.89], [-6.68, 9.35, 32.81], [-6.67, 6.51, 32.82], [-8.0, 7.94, 30.73], [-5.19, 7.94, 30.77], [-6.69, 3.72, 41.11], [-6.69, 0.92, 41.12], [-8.13, 2.32, 38.98], [-5.25, 2.32, 39.05], [-6.69, 3.73, 36.94], [-6.69, 0.92, 36.94], [-8.14, 2.32, 34.89], [-5.27, 2.31, 34.88], [-6.73, 3.73, 32.81], [-6.77, 0.91, 32.78], [-8.01, 2.32, 30.46], [-5.2, 2.37, 31.11], [-3.81, 6.53, 41.11], [-3.81, 3.73, 41.12], [-5.25, 5.12, 38.98], [-2.37, 5.13, 39.05], [-3.81, 6.53, 36.94], [-3.81, 3.72, 36.94], [-5.25, 5.13, 34.88], [-2.35, 5.13, 34.9], [-3.81, 6.57, 32.8], [-3.77, 3.73, 32.87], [-5.19, 5.15, 30.7], [-2.29, 5.11, 31.19], [-0.93, 9.33, 41.11], [-0.93, 6.53, 41.12], [-2.37, 7.93, 38.98], [-11.01, 7.93, 39.05], [-0.93, 9.34, 36.94], [-0.93, 6.53, 36.94], [-2.36, 7.94, 34.88], [-11.01, 7.94, 34.89], [-0.97, 9.35, 32.78], [-0.84, 6.55, 32.82], [-2.22, 7.88, 30.61], [-10.86, 7.87, 30.84], [-3.81, 0.92, 41.11], [-3.81, 9.34, 41.12], [-5.25, 10.74, 38.98], [-2.37, 10.74, 39.05], [-3.81, 0.92, 36.94], [-3.81, 9.33, 36.94], [-5.26, 10.74, 34.88], [-2.38, 10.73, 34.88], [-3.8, 0.87, 32.77], [-3.85, 9.33, 32.79], [-5.51, 10.81, 30.54], [-2.57, 10.73, 30.78], [-0.93, 3.72, 41.11], [-0.93, 0.92, 41.12], [-2.37, 2.32, 38.98], [-11.01, 2.32, 39.05], [-0.93, 3.73, 36.94], [-0.93, 0.92, 36.94], [-2.37, 2.31, 34.89], [-11.01, 2.31, 34.9], [-0.86, 3.69, 32.86], [-0.94, 0.93, 32.8], [-2.28, 2.38, 30.66], [-10.96, 2.32, 30.84], [-9.57, 6.53, 41.11], [-9.57, 3.73, 41.12], [-11.01, 5.12, 38.98], [-8.13, 5.13, 39.05], [-9.57, 6.53, 36.94], [-9.57, 3.72, 36.94], [-10.99, 5.13, 34.9], [-8.12, 5.12, 34.9], [-9.52, 6.48, 32.8], [-9.55, 3.69, 32.78], [-11.06, 5.02, 30.61], [-8.12, 5.09, 30.92], [-9.57, 0.92, 41.11], [-9.57, 9.34, 41.12], [-11.01, 10.74, 38.98], [-8.13, 10.74, 39.05], [-9.57, 0.92, 36.94], [-9.57, 9.33, 36.94], [-11.02, 10.73, 34.87], [-8.14, 10.74, 34.87], [-9.62, 0.94, 32.77], [-9.6, 9.36, 32.72], [-11.29, 10.71, 30.52], [-8.33, 10.75, 30.77]], "largest_force_eV_per_A": 0.053}, "notes_on_the_results": {"warnings": ["The joined cell has rearranged, moving an atom of S in Sb₂S₃ by 2.8 Å, and another search could end elsewhere.", "The crystals have begun to react or mix, and the values include that. These atoms have lost at least half of their shortest bonds to their own crystal, and are bonded to the other: 6 S of Sb₂S₃ (from Sb to Al), 2 Sb of Sb₂S₃ (from S to Sc) and 1 Sb of Sb₂S₃ (from S to Al)."]}, "run_times": ["structure search with the learned potential PET-MAD and D3 (216 atoms): 869 s on 16 vCPUs (AMD EPYC).", "r²SCAN+rVV10 potentials and edges of a bulk crystal in our DFT code (20 atoms): 6 s on 16 vCPUs (AMD EPYC).", "HSE06 band edges of a bulk crystal in our DFT code (20 atoms): 18 s on 16 vCPUs (AMD EPYC).", "r²SCAN+rVV10 relaxation of a slab in our DFT code, 6 runs (96 to 216 atoms): 23 to 2,545 s each on 16 vCPUs (AMD EPYC, Intel Xeon).", "r²SCAN+rVV10 single point of a slab in our DFT code, 2 runs (216 atoms): 357 to 413 s each on 60 vCPUs (Intel Xeon).", "r²SCAN+rVV10 single point of a slab in our DFT code, 3 runs (96 to 120 atoms): 50 to 259 s each on 16 vCPUs (Intel Xeon)."]}